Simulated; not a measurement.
{"subject": "Diffusion of the Mo interstitial along the coincidence interface of tetragonal MoSi2(110) with β-Si3N4(0001)", "series": ["Interstitials diffusing along the coincidence interface of tetragonal MoSi2(110) with β-Si3N4(0001), in which the moving element changes", "Diffusion of the Mo interstitial along interfaces of MoSi2 (C11b), in which the liner or cap changes"], "method": "Plane-wave PAW r²SCAN, at a cutoff of 510 eV, with no spin–orbit coupling, zero-point energy, tunnelling or entropy. The periodic cell has 110 sites and one defect, 7.8 Å from its images. Its size is fixed, as are the atoms at its second interface, 13.6 Å away through the MoSi2 and 12.1 Å on the other side. The perfect crystal's cell has 81 sites, and meshes that are about as dense. The perfect crystal's lowest form was also relaxed in r²SCAN in a cell of 432 sites. That changes its lowest energy by -0.38 eV in r²SCAN, -0.35 eV in PBEsol and -0.33 eV in RPBE, and the segregation energies count from there. The perfect crystal's barriers are still the smaller cell's. A learned potential proposed the defect's forms and the hops between them, some of several atoms at once, from 4.5 Å into the MoSi2, where heights are negative, to 1.0 Å beyond the interface. An optimiser of ours then relaxed on r²SCAN's forces the forms that might be lowest, and the forms and saddles of the lowest routes, aiming at 0.03 eV/Å, on 6 k-points and with a Gaussian smearing of 0.25 eV. Those runs had no spin. For some lesser hop it found only a path that stays under the route's top, and no saddle. Hops in which atoms pass from site to site in a ring round the cell, or that take an antisite about half its width from the rest of the defect, were left out. Each relaxed hop was traced from end to end, in steps that move no atom by more than about 1 Å, so a short one may have no points but its ends and its top. No frequencies were calculated. Each energy is a single point on 42 k-points, with a search for lower electronic states, extrapolated from a smearing of 0.15 eV. There the program solves a few k-points and interpolates to the rest, and the search's trials take a coarser mesh. The other methods are such single points on r²SCAN's deciding structures, on 42 k-points, scaled to their own volume of MoSi2: PBEsol (480 eV, lengths × 0.9978) and RPBE (480 eV, lengths × 1.0101). Lengths, charges and moments are r²SCAN's. A route is a chain of hops that carries the defect on without end, at least partly along the named direction, and its migration barrier is its highest point over that defect's lowest form. Forms with Mo on the other element's site, beside an extra atom of that, were sought too, and a barrier counts from one if it's lowest. Hops to them weren't sought systematically, though any that turned up count, and that atom wasn't followed away. The clean interface has the crystal's composition, and a strongly bound defect may mean that a real one doesn't. Each migration barrier counts from the lowest state in its own cell, so where the interface binds the mover it can have a higher one than the crystal and still carry more.", "known_errors": "In random cases without a gap, a second search, twice as hard and on another potential, changed the easiest direction's value by 0.03 eV on average (2% of the mean value), and by over 0.1 eV in 4 of 32, and the other direction's by 0.02 eV on average (1% of the mean value), and by over 0.1 eV in 3 of 32. In tests, mostly of metals' grain boundaries, a new search in a cell of about twice the area changed the easiest direction's value by 0.15 eV on average (8% of the mean value), and by over 0.1 eV in 7 of 12, and the other direction's by 0.13 eV on average (6% of the mean value), and by over 0.1 eV in 3 of 11. One ordered boundary or interface at 0 K isn't a real one, which is more disordered and has many routes. In MoSi2 and WSi2 a defect's energy can converge slowly with the cell's size. So a weak binding's sign may differ at a lower coverage. ", "lab_check": "This sort missed its lab check, of activation energies along wires' interfaces. Differences between liners or caps were off by 0.39 eV, or 128% of their measured size. Real liners and caps are often amorphous, and ours are crystals.", "clean_interface": {"method": "r²SCAN", "surface_cells_of_wire_and_partner": [3, 1], "angle_between_their_shortest_lattice_vectors_deg": 29.9, "wire_strain_percent": 0, "partner_principal_strains_percent": [3.1, 2.8], "wire_thickness_A": 13.6, "partner_thickness_A": 12.1, "wire_atoms_in_a_full_layer": 9, "wire_atoms_added_at_the_interface": 0, "wires_outer_layers": [{"atoms": 9, "spacing_from_the_partners_first_layer_A": 2.05}], "pairs_across_the_interface": {"Mo-N": {"shortest_A": 2.8}, "Mo-Si": {"shortest_A": 2.46, "within_3.18_A": {"pairs_per_nm2": 5.6, "mean_A": 2.51}}, "Si-N": {"shortest_A": 1.77, "within_2.18_A": {"pairs_per_nm2": 7.5, "mean_A": 1.89}}, "Si-Si": {"shortest_A": 2.51, "within_2.66_A": {"pairs_per_nm2": 7.5, "mean_A": 2.57}}}, "work_of_parting_one_layer_within_the_wire_J_m2": 3.57, "found_by": "learned potentials' searches over translations and the number of the wire's formula units, with the lowest forms relaxed in r²SCAN. The orientation and termination were chosen, and the interface was kept sharp."}, "doubts": ["Some of these results are doubtful; see the notes after them."], "in_the_perfect_crystal": [{"defect": "the Mo interstitial", "searched": {"PET-MAD": {"starts": 139, "forms": 4, "paths": 964}, "r²SCAN": {"forms": 5, "paths": 7, "further_tops_looked_at": 7}}, "forms": [{"form": "A", "atoms_between_sites": ["Mo", "Si"], "Mo_atom_farthest_off_a_site": {"neighbours_A": {"Si": [2.34, 2.35, 2.35, 2.38, 2.76], "Mo": [2.48, 2.48, 2.82]}, "next_atom_beyond_those_A": 3.3, "Voronoi_volume_A3": 13.0, "from_the_nearest_Mo_site_A": 2.22}, "host_atoms_well_off_their_sites": 2, "over_the_lowest_form_eV": {"r²SCAN": 0.0}}, {"form": "B", "antisites": ["Mo on Si"], "atoms_between_sites": ["Si", "Si"], "Mo_atom_farthest_off_a_site": {"neighbours_A": {"Si": [2.49, 2.56, 2.76, 2.76, 2.89, 2.89, 2.97], "Mo": [2.59, 2.59, 2.77, 2.77, 2.97]}, "next_atom_beyond_those_A": 3.24, "Voronoi_volume_A3": 14.7, "from_the_nearest_Mo_site_A": 2.32}, "host_atoms_well_off_their_sites": 2, "over_the_lowest_form_eV": {"r²SCAN": 0.96}}, {"form": "C", "antisites": ["Mo on Si"], "atoms_between_sites": ["Si"], "Mo_atom_farthest_off_a_site": {"neighbours_A": {"Mo": [2.57, 2.75, 2.75, 2.76, 2.76], "Si": [2.57, 2.58, 2.62, 2.63, 2.63, 2.63, 2.7, 3.21, 3.22]}, "next_atom_beyond_those_A": 4.05, "Voronoi_volume_A3": 13.3, "from_the_nearest_Mo_site_A": 2.49, "moment_muB": 0.65}, "host_atoms_well_off_their_sites": 2, "over_the_lowest_form_eV": {"r²SCAN": 0.97}}, {"form": "D", "atoms_between_sites": ["Mo", "Si", "Si"], "Mo_atom_farthest_off_a_site": {"neighbours_A": {"Si": [2.11, 2.11, 2.63, 2.63, 2.63, 2.63], "Mo": [2.49, 2.49]}, "next_atom_beyond_those_A": 3.17, "Voronoi_volume_A3": 12.2, "from_the_nearest_Mo_site_A": 2.26, "Bader_charge_e": -0.87}, "host_atoms_well_off_their_sites": 1, "over_the_lowest_form_eV": {"r²SCAN": 1.38}}], "main_hops": [{"hop": 1, "between_forms": ["A", "A"], "atoms_that_move_A": [["Si", 1.44], ["Si", 1.44], ["Mo", 1.35]], "Si_at_the_top": {"neighbours_A": {"Mo": [2.27, 2.42, 2.42, 2.51], "Si": [2.35, 2.35, 2.54, 2.74]}, "next_atom_beyond_those_A": 3.19, "Voronoi_volume_A3": 12.5, "Bader_charge_e": 0.15}, "top_over_its_two_ends_eV": {"r²SCAN": [0.81, 0.81]}, "top_over_the_lowest_form_eV": {"r²SCAN": 0.81}}, {"hop": 2, "between_forms": ["A", "A"], "atoms_that_move_A": [["Si", 1.93], ["Mo", 1.31]], "Si_at_the_top": {"neighbours_A": {"Mo": [2.12, 2.17], "Si": [2.25]}, "next_atom_beyond_those_A": 2.55, "Voronoi_volume_A3": 11.7, "Bader_charge_e": 0.57}, "top_over_its_two_ends_eV": {"r²SCAN": [1.39, 1.39]}, "top_over_the_lowest_form_eV": {"r²SCAN": 1.39}}], "lowest_route_in_any_direction": {"hops_in_a_repeat": 3, "repeat_A": 3.2, "highest_hop": 2, "migration_barrier_eV": {"r²SCAN": 1.39, "PBEsol": 1.23, "RPBE": 1.26}}}], "at_the_interface": [{"defect": "the Mo interstitial", "searched": {"PET-MAD": {"starts": 343, "forms": 49, "paths": 677}, "r²SCAN": {"forms": 16, "paths": 11, "further_tops_looked_at": 12}}, "forms": [{"form": "A", "atoms_between_sites": ["Mo", "Si", "Si"], "Mo_atom_farthest_off_a_site": {"height_A": -0.09, "neighbours_A": {"N": [2.37, 2.41], "Si": [2.39, 2.56, 2.6, 2.67], "Mo": [2.46]}, "next_atom_beyond_those_A": 3.1, "Voronoi_volume_A3": 15.4, "from_the_nearest_Mo_site_A": 2.61, "Bader_charge_e": 0.55}, "host_atoms_well_off_their_sites": 2, "over_the_lowest_form_eV": {"r²SCAN": 0.0}}, {"form": "B", "atoms_between_sites": ["Mo", "Si"], "Mo_atom_farthest_off_a_site": {"height_A": -0.05, "neighbours_A": {"N": [2.35, 2.42], "Si": [2.39, 2.56, 2.59, 2.72], "Mo": [2.44]}, "next_atom_beyond_those_A": 3.05, "Voronoi_volume_A3": 15.4, "from_the_nearest_Mo_site_A": 2.22, "Bader_charge_e": 0.57}, "host_atoms_well_off_their_sites": 2, "over_the_lowest_form_eV": {"r²SCAN": 0.03}}, {"form": "C", "atoms_between_sites": ["Mo", "Si"], "Mo_atom_farthest_off_a_site": {"height_A": 0.61, "neighbours_A": {"N": [2.01, 2.24, 2.35], "Si": [2.39, 2.43, 2.62], "Mo": [2.48]}, "next_atom_beyond_those_A": 2.91, "Voronoi_volume_A3": 14.0, "from_the_nearest_Mo_site_A": 2.57, "Bader_charge_e": 0.72}, "host_atoms_well_off_their_sites": 2, "over_the_lowest_form_eV": {"r²SCAN": 0.1}}, {"form": "D", "antisites": ["Mo on Si"], "atoms_between_sites": ["Si", "Si"], "Mo_atom_farthest_off_a_site": {"height_A": -0.65, "neighbours_A": {"N": [1.91]}, "next_atom_beyond_those_A": 2.58, "Voronoi_volume_A3": 14.8, "from_the_nearest_Mo_site_A": 2.65, "Bader_charge_e": 0.8}, "host_atoms_well_off_their_sites": 3, "over_the_lowest_form_eV": {"r²SCAN": 0.18}}, {"form": "E", "antisites": ["Mo on Si"], "atoms_between_sites": ["Si", "Si"], "Mo_atom_farthest_off_a_site": {"height_A": -0.64, "neighbours_A": {"N": [1.89]}, "next_atom_beyond_those_A": 2.52, "Voronoi_volume_A3": 14.5, "from_the_nearest_Mo_site_A": 2.33, "Bader_charge_e": 0.83}, "host_atoms_well_off_their_sites": 3, "over_the_lowest_form_eV": {"r²SCAN": 0.25}}, {"form": "F", "atoms_between_sites": ["Mo", "Si"], "Mo_atom_farthest_off_a_site": {"height_A": 0.05, "neighbours_A": {"N": [2.05, 2.35], "Si": [2.47, 2.48, 2.78, 2.79], "Mo": [2.55, 2.82]}, "next_atom_beyond_those_A": 3.12, "Voronoi_volume_A3": 14.4, "from_the_nearest_Mo_site_A": 2.66, "Bader_charge_e": 0.77}, "host_atoms_well_off_their_sites": 2, "over_the_lowest_form_eV": {"r²SCAN": 0.27}}, {"form": "G", "atoms_between_sites": ["Mo", "Si", "Si", "Si"], "Mo_atom_farthest_off_a_site": {"height_A": -0.03, "neighbours_A": {"N": [2.1, 2.37], "Si": [2.42, 2.47, 2.77, 2.82], "Mo": [2.53, 2.9]}, "next_atom_beyond_those_A": 3.19, "Voronoi_volume_A3": 14.7, "from_the_nearest_Mo_site_A": 2.32, "Bader_charge_e": 0.7}, "host_atoms_well_off_their_sites": 2, "over_the_lowest_form_eV": {"r²SCAN": 0.29}}, {"form": "H", "antisites": ["Mo on Si"], "atoms_between_sites": ["Si", "Si"], "Mo_atom_farthest_off_a_site": {"height_A": -1.05, "neighbours_A": {"N": [2.16], "Mo": [2.53, 2.57, 2.79, 2.81], "Si": [2.67, 2.71, 2.76, 2.76, 2.8, 2.8, 2.91]}, "next_atom_beyond_those_A": 3.1, "Voronoi_volume_A3": 13.8, "from_the_nearest_Mo_site_A": 2.3, "Bader_charge_e": 0.59}, "host_atoms_well_off_their_sites": 3, "over_the_lowest_form_eV": {"r²SCAN": 0.33}}, {"form": "I", "antisites": ["Mo on Si"], "atoms_between_sites": ["Si"], "Mo_atom_farthest_off_a_site": {"height_A": -0.41, "neighbours_A": {"N": [1.84]}, "next_atom_beyond_those_A": 2.39, "Voronoi_volume_A3": 14.3, "from_the_nearest_Mo_site_A": 2.24}, "host_atoms_well_off_their_sites": 2, "over_the_lowest_form_eV": {"r²SCAN": 0.92}}, {"form": "J", "antisites": ["Mo on Si"], "atoms_between_sites": ["Si"], "Mo_atom_farthest_off_a_site": {"height_A": -0.42, "neighbours_A": {"N": [1.84]}, "next_atom_beyond_those_A": 2.37, "Voronoi_volume_A3": 14.2, "from_the_nearest_Mo_site_A": 2.59}, "host_atoms_well_off_their_sites": 2, "over_the_lowest_form_eV": {"r²SCAN": 0.93}}], "main_hops": [{"hop": 1, "between_forms": ["F", "G"], "atoms_that_move_A": [["Si", 1.78], ["Mo", 1.32], ["Si", 1.13], ["Si", 0.83]], "Si_at_the_top": {"height_A": -1.77, "neighbours_A": {"Si": [2.23, 2.64, 2.65, 2.78], "Mo": [2.31, 2.4, 2.44, 2.68, 2.76]}, "next_atom_beyond_those_A": 2.9, "Voronoi_volume_A3": 12.6, "Bader_charge_e": -0.19}, "top_over_its_two_ends_eV": {"r²SCAN": [0.72, 0.7]}, "top_over_the_lowest_form_eV": {"r²SCAN": 0.98}}, {"hop": 2, "between_forms": ["I", "B"], "atoms_that_move_A": [["Mo", 2.2], ["Si", 1.97], ["Si", 1.16]], "Mo_at_the_top": {"height_A": -0.17, "neighbours_A": {"N": [1.9]}, "next_atom_beyond_those_A": 2.29, "Voronoi_volume_A3": 14.7, "Bader_charge_e": 0.4, "moment_muB": 0.26}, "top_over_its_two_ends_eV": {"r²SCAN": [1.72, 2.61]}, "top_over_the_lowest_form_eV": {"r²SCAN": 2.64}}, {"hop": 3, "between_forms": ["J", "B"], "atoms_that_move_A": [["Mo", 2.32], ["Si", 2.12], ["Si", 1.2]], "Mo_at_the_top": {"height_A": 0.03, "neighbours_A": {"N": [1.88]}, "next_atom_beyond_those_A": 2.27, "Voronoi_volume_A3": 14.9, "Bader_charge_e": 0.37}, "top_over_its_two_ends_eV": {"r²SCAN": [1.75, 2.64]}, "top_over_the_lowest_form_eV": {"r²SCAN": 2.68}}], "lowest_route_along_[-111]": {"hops_in_a_repeat": 5, "repeat_A": {"[-111]": 6.76, "the normal to [-111]": 3.92}, "highest_hop": 3, "migration_barrier_eV": {"r²SCAN": 2.68, "PBEsol": 2.71, "RPBE": 2.35}}, "lowest_route_along_the_normal_to_[-111]": {"hops_in_a_repeat": 5, "repeat_A": {"[-111]": 6.76, "the normal to [-111]": 3.92}, "highest_hop": 3, "migration_barrier_eV": {"r²SCAN": 2.68, "PBEsol": 2.71, "RPBE": 2.35}}}], "result": {"in the perfect crystal": {"migration_barrier_eV": {"r²SCAN": 1.39, "PBEsol": 1.23, "RPBE": 1.26}}, "along [-111]": {"migration_barrier_eV": {"r²SCAN": 2.68, "PBEsol": 2.71, "RPBE": 2.35}}, "along the normal to [-111]": {"migration_barrier_eV": {"r²SCAN": 2.68, "PBEsol": 2.71, "RPBE": 2.35}}, "segregation_energy_eV_negative_if_bound": {"r²SCAN": -7.05, "PBEsol": -6.83, "RPBE": -6.36}, "easiest_top_over_the_lowest_state_in_the_perfect_crystal_eV": {"r²SCAN": -4.37, "PBEsol": -4.12, "RPBE": -4.01}, "easiest_direction_less_the_perfect_crystal_eV": {"r²SCAN": 1.29, "PBEsol": 1.48, "RPBE": 1.09}, "agreement": "The methods agree on the sign. In r²SCAN, PBEsol and RPBE the migration barrier is higher along the interface. They span 0.39 eV, or 26% of the largest.", "with_the_segregation_energy_counted": {"about": "That difference plus the segregation energy is the change in the activation energy of the flux that this defect carries, while it's dilute and in equilibrium with the perfect crystal. A strongly bound one soon fills its sites, and then gains less. Another defect may carry more.", "easiest_direction_less_the_perfect_crystal_eV": {"r²SCAN": -5.76, "PBEsol": -5.35, "RPBE": -5.27}, "agreement": "The methods agree on the sign. In r²SCAN, PBEsol and RPBE that flux has a lower activation energy along the interface. They span 0.49 eV, or 9% of the largest."}, "log10_rates": {"about": "The common logarithm of (kT/h) exp(−E/kT), per second, with that migration barrier as E. The prefactor is assumed, and entropies and correlation are left out, so it may be off by a few powers of ten. It's for a defect that is already there.", "at_100_C": {"easiest direction": {"r²SCAN": -23.3, "PBEsol": -23.7, "RPBE": -18.8, "spread": 4.9}, "perfect crystal": {"r²SCAN": -5.9, "PBEsol": -3.7, "RPBE": -4.1, "spread": 2.2}}, "at_400_C": {"easiest direction": {"r²SCAN": -6.9, "PBEsol": -7.1, "RPBE": -4.4, "spread": 2.7}, "perfect crystal": {"r²SCAN": 2.7, "PBEsol": 3.9, "RPBE": 3.7, "spread": 1.2}}}}, "structures": {"of": "the Mo interstitial, at the interface, relaxed in r²SCAN", "cell_A": [[6.7653, 3.9183, 0.0], [-6.7868, 3.9183, 0.0], [-1.0811, -1.0037, 25.6823]], "interface_at_z_A": 12.84, "symbols": "Si Si Si Si Si Si Si Si Si N N N N Si Si Si N N N N Mo Mo Mo Si Si Si Si Si Si Si Si Si Si Si Si Si Si Si Si Si Si Si Si Si Si Si Si Si Si Si Si Si Si Si Si Si N N N N Si Si Si N N N N Si Si Si N N N N Si Si Si N N N N Si Si Si N N N N Si Si Si N N N N Mo Mo Mo Mo Mo Mo Mo Mo Mo Mo Mo Mo Mo Mo Mo Mo", "lowest_form_A": [[0.76, 0.9, 0.51], [-2.58, 1.0, 25.52], [-1.41, 4.76, 0.24], [1.74, 1.27, 25.55], [3.09, 4.74, 0.55], [0.94, 5.97, 0.06], [1.09, 5.27, 22.54], [1.5, 2.25, 22.48], [3.91, 4.12, 22.48], [2.17, 3.88, 22.61], [-4.62, 2.76, 22.4], [-0.24, 2.46, 22.42], [4.63, 2.5, 22.41], [-1.15, 2.48, 23.9], [-1.73, 5.63, 23.9], [-4.08, 3.58, 23.82], [-2.33, 3.89, 23.9], [-2.3, 1.15, 23.78], [0.05, 5.4, 23.95], [2.05, 1.28, 23.81], [5.3, 3.44, 0.5], [-3.77, 3.5, 0.37], [0.75, 3.45, 0.59], [-4.85, 2.78, 2.62], [-0.35, 0.15, 2.63], [-0.35, 2.76, 2.68], [-2.61, 4.08, 2.54], [4.18, 2.75, 2.63], [1.92, 4.07, 2.68], [3.08, 4.71, 4.88], [0.8, 6.0, 4.86], [0.83, 0.79, 4.86], [-1.45, 2.09, 4.91], [-1.44, 4.7, 4.85], [3.08, 2.09, 4.88], [4.24, 2.73, 7.15], [1.97, 4.01, 7.15], [-4.8, 2.73, 7.1], [-0.3, 0.09, 7.13], [-0.29, 2.74, 7.13], [-2.57, 4.03, 7.15], [-1.41, 4.66, 9.37], [3.15, 2.08, 9.43], [3.14, 4.64, 9.45], [0.9, 5.8, 9.27], [0.85, 0.92, 9.24], [-1.43, 2.06, 9.39], [-0.3, 2.71, 12.11], [-2.43, 3.95, 11.53], [4.31, 2.39, 12.19], [1.98, 3.97, 11.83], [-4.3, 2.89, 12.44], [0.71, -0.52, 10.95], [0.79, 5.28, 13.89], [1.51, 2.16, 13.88], [3.73, 4.33, 13.98], [2.0, 3.92, 13.89], [-4.88, 2.74, 14.06], [-0.28, 2.23, 13.93], [4.55, 2.75, 13.98], [-1.37, 2.52, 15.29], [-1.79, 5.57, 15.29], [-4.2, 3.68, 15.33], [-2.45, 3.93, 15.13], [-2.49, 1.17, 15.42], [-0.06, 5.3, 15.4], [1.96, 1.4, 15.38], [1.02, 5.33, 16.77], [1.39, 2.28, 16.76], [3.84, 4.12, 16.79], [2.08, 3.91, 16.72], [-4.71, 2.86, 16.77], [-0.37, 2.46, 16.73], [-2.22, 6.42, 16.76], [-1.36, 2.48, 18.17], [-1.7, 5.53, 18.17], [-4.18, 3.72, 18.18], [-2.41, 3.9, 18.14], [-2.38, 1.03, 18.2], [0.06, 5.34, 18.21], [1.88, 1.41, 18.18], [1.08, 5.32, 19.64], [1.42, 2.28, 19.62], [3.9, 4.08, 19.63], [2.14, 3.89, 19.64], [-4.66, 2.85, 19.6], [-0.34, 2.46, 19.59], [4.63, 2.47, 19.61], [-1.31, 2.46, 21.04], [-1.65, 5.51, 21.03], [-4.13, 3.69, 21.02], [-2.37, 3.89, 21.07], [-2.34, 1.03, 21.03], [0.1, 5.31, 21.08], [1.94, 1.39, 21.02], [-0.34, 5.38, 2.67], [-2.6, 1.48, 2.7], [1.92, 1.46, 2.7], [0.81, 3.4, 4.92], [5.33, 3.4, 4.9], [-3.7, 3.4, 4.9], [1.98, 1.42, 7.11], [-0.3, 5.34, 7.11], [-2.54, 1.41, 7.14], [-3.66, 3.36, 9.34], [0.86, 3.36, 9.34], [5.41, 3.36, 9.36], [-2.52, 1.36, 11.6], [2.01, 1.39, 11.57], [-0.26, 5.22, 11.58], [-0.67, 0.22, 12.75]], "top_of_the_easiest_route_A": [[0.76, 0.9, 0.51], [-2.58, 1.0, 25.52], [-1.41, 4.76, 0.24], [1.74, 1.27, 25.55], [3.09, 4.74, 0.55], [0.94, 5.97, 0.06], [1.09, 5.27, 22.54], [1.5, 2.25, 22.48], [3.91, 4.12, 22.48], [2.17, 3.88, 22.61], [-4.62, 2.76, 22.4], [-0.24, 2.46, 22.42], [4.63, 2.5, 22.41], [-1.15, 2.48, 23.9], [-1.73, 5.63, 23.9], [-4.08, 3.58, 23.82], [-2.33, 3.89, 23.9], [-2.3, 1.15, 23.78], [0.05, 5.4, 23.95], [2.05, 1.28, 23.81], [5.3, 3.44, 0.5], [-3.77, 3.5, 0.37], [0.75, 3.45, 0.59], [-4.86, 2.78, 2.6], [-0.35, 0.15, 2.62], [-0.36, 2.76, 2.66], [-2.61, 4.08, 2.52], [4.17, 2.75, 2.61], [1.93, 4.07, 2.66], [3.08, 4.71, 4.85], [0.79, 6.0, 4.83], [0.83, 0.79, 4.83], [-1.45, 2.09, 4.88], [-1.45, 4.71, 4.81], [3.07, 2.09, 4.86], [4.23, 2.73, 7.07], [1.95, 4.02, 7.11], [-4.8, 2.73, 7.06], [-0.3, 0.11, 7.11], [-0.28, 2.72, 7.11], [-2.55, 4.03, 7.06], [-1.4, 4.65, 9.39], [3.12, 2.06, 9.28], [3.14, 4.6, 9.33], [0.74, 5.96, 9.21], [0.86, 0.78, 9.33], [-1.39, 2.06, 9.36], [-0.55, 2.78, 12.24], [-2.59, 3.99, 11.56], [4.35, 2.46, 12.19], [2.0, 3.83, 11.87], [-4.73, 2.22, 11.08], [-0.46, 0.17, 11.49], [0.88, 5.15, 14.01], [1.49, 2.13, 13.91], [3.9, 4.25, 13.91], [2.09, 3.86, 13.82], [-4.69, 2.51, 14.35], [-0.22, 2.5, 13.97], [4.46, 2.59, 13.98], [-1.31, 2.51, 15.31], [-1.78, 5.54, 15.3], [-4.11, 3.64, 15.48], [-2.41, 3.89, 15.22], [-2.35, 1.09, 15.38], [-0.05, 5.26, 15.45], [1.94, 1.33, 15.4], [1.05, 5.32, 16.81], [1.42, 2.27, 16.78], [3.89, 4.1, 16.77], [2.12, 3.9, 16.7], [-4.67, 2.84, 16.89], [-0.34, 2.46, 16.76], [-2.19, 6.39, 16.77], [-1.34, 2.46, 18.19], [-1.68, 5.52, 18.19], [-4.15, 3.72, 18.25], [-2.39, 3.9, 18.18], [-2.36, 1.02, 18.2], [0.08, 5.33, 18.24], [1.91, 1.42, 18.21], [1.09, 5.32, 19.66], [1.43, 2.28, 19.63], [3.91, 4.08, 19.62], [2.15, 3.9, 19.65], [-4.65, 2.85, 19.65], [-0.33, 2.45, 19.61], [4.64, 2.47, 19.61], [-1.3, 2.46, 21.05], [-1.65, 5.51, 21.04], [-4.12, 3.7, 21.04], [-2.36, 3.89, 21.08], [-2.34, 1.03, 21.03], [0.1, 5.31, 21.09], [1.96, 1.4, 21.04], [-0.34, 5.38, 2.64], [-2.6, 1.48, 2.68], [1.92, 1.46, 2.68], [0.81, 3.4, 4.88], [5.33, 3.4, 4.87], [-3.7, 3.4, 4.86], [1.97, 1.41, 7.07], [-0.31, 5.33, 7.05], [-2.55, 1.42, 7.09], [-3.64, 3.39, 9.26], [0.84, 3.37, 9.28], [5.38, 3.36, 9.28], [-2.57, 1.37, 11.54], [2.04, 1.4, 11.46], [-0.22, 5.35, 11.56], [1.46, -0.44, 12.88]]}, "notes_on_the_results": {"doubts": ["For the Mo interstitial, at the interface: the host can rebuild around it into a structure that is 0.45 eV lower in r²SCAN, at the relaxations' settings. That was set aside, so its forms here are only metastable, and a route through rebuilt ones might have a lower top.", "For the Mo interstitial, at the interface: its route along [-111] passes a form with an atom on another element's site, and such routes weren't sought systematically.", "For the Mo interstitial, at the interface: its route along the normal to [-111] passes a form with an atom on another element's site, and such routes weren't sought systematically."]}, "run_times": ["search for forms and paths on the learned potential PET-MAD (111 atoms): 5,931 s on 16 vCPUs (AMD EPYC).", "r²SCAN relaxations of forms, paths and saddles in the DFT code, 48 runs (82 to 111 atoms): 201 to 6,034 s each on 8 vCPUs (AMD EPYC, AMD EPYC 9755, Intel Xeon).", "search for forms and paths on the learned potential PET-MAD, 21 runs (82 to 111 atoms): 52 to 2,129 s each on 8 vCPUs (AMD EPYC, Intel Xeon).", "r²SCAN single point, with a search for lower electronic states, in the DFT code, 22 runs (81 to 111 atoms): 231 to 1,996 s each on 8 vCPUs (AMD EPYC, AMD EPYC 9755, Intel Xeon).", "r²SCAN single point, with a search for lower electronic states, in the DFT code, in which at least one calculation stopped for want of memory (111 atoms): 1,585 s on 8 vCPUs (Intel Xeon).", "r²SCAN single point, with a search for lower electronic states, in the DFT code, 3 runs (111 to 433 atoms): 42 to 97 s each on one H100.", "PBEsol stresses of the perfect crystal, for its lattice, in the DFT code (3 atoms): 20 s on 16 vCPUs (AMD EPYC).", "PBEsol single point, with a search for lower electronic states, in the DFT code, 10 runs (81 to 111 atoms): 78 to 918 s each on 8 vCPUs (AMD EPYC, Intel Xeon).", "RPBE stresses of the perfect crystal, for its lattice, in the DFT code (3 atoms): 19 s on 16 vCPUs (AMD EPYC).", "RPBE single point, with a search for lower electronic states, in the DFT code, 10 runs (81 to 111 atoms): 89 to 1,578 s each on 8 vCPUs (AMD EPYC, AMD EPYC 9755, Intel Xeon).", "r²SCAN relaxation (82 atoms): 52 s on 8 vCPUs (AMD EPYC).", "rev-vdW-DF2 stresses of the perfect crystal, for its lattice, in the DFT code (3 atoms): 36 s on 16 vCPUs (Intel Xeon).", "rev-vdW-DF2 single point, with a search for lower electronic states, in the DFT code, 2 runs (81 to 82 atoms): 104 to 112 s each on 8 vCPUs (AMD EPYC).", "r²SCAN relaxation (433 atoms): 21 s on one H100.", "PBEsol single point, with a search for lower electronic states, in the DFT code, 2 runs (432 to 433 atoms): 19 to 35 s each on one H100.", "RPBE single point, with a search for lower electronic states, in the DFT code, 2 runs (432 to 433 atoms): 30 to 32 s each on one H100.", "rev-vdW-DF2 single point, with a search for lower electronic states, in the DFT code, 2 runs (432 to 433 atoms): 34 to 39 s each on one H100."]}